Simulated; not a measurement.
{"formula": "Ba3CaRh2O9", "space_group": "C2/c", "property": "Bader charges", "method": {"name": "r²SCAN, with Bader's analysis of the density", "program": "our DFT code", "known_error": "In our tests on over 100 crystals, our DFT code's and VASP's mean charges of an element differed by 0.01 e in the median, and by about 0.3 e at most, in perchlorates, where our DFT code's match a calculation with all the electrons."}, "notes": ["Sites are numbered by element in the order of the structure's list, and are given only where an element's atoms differ by 0.05 e or more.", "A Bader charge is not an oxidation state: in a salt it's usually smaller, and in an alloy it also counts how the atoms share the space.", "Our own script averages the atoms' charges, and gives any maximum of the density on a bond between two like atoms of a non-metal or metalloid to those atoms.", "Electrons between the atoms, as in an electride, count as an atom's unless the density has a maximum there.", "The remaining notes are on the crystal's structure and ground state.", "Without a U, r²SCAN can turn an insulating oxide or halide with moments into a metal.", "r²SCAN can give a metal moments that are too large, or that the real one lacks, and can choose the wrong order."], "caution": "The crystal's structure or ground state is in some doubt; see the notes after the results.", "structure": {"cell": {"a": 5.895, "b": 10.191, "c": 14.636, "beta": 91.43}, "sites": [["Ba", "4e", 0, 0.0027, 0.25], ["Ba", "8f", 0.0059, 0.3329, 0.5906], ["Ca", "4a", 0, 0, 0], ["Rh", "8f", 0.0117, 0.334, 0.1587], ["O", "4e", 0, 0.4834, 0.25], ["O", "8f", 0.0222, 0.1775, 0.0887], ["O", "8f", 0.2103, 0.4109, 0.4204], ["O", "8f", 0.223, 0.2599, 0.2572], ["O", "8f", 0.256, 0.4111, 0.0959]], "relaxed_in": "r²SCAN", "starting_structure": "a guess, made by putting other elements into another crystal's structure, and relaxing or resizing it with learned potentials"}, "values": {"mean_charges_e": {"Ba": 1.62, "Ca": 1.55, "Rh": 1.77, "O": -1.1}, "charges_of_unlike_sites_e": {"O1": -1.07, "O2": -1.12, "O3": -1.12, "O4": -1.07, "O5": -1.13}, "mean_basin_volumes_Å3": {"Ba": 23.2, "Ca": 10.4, "Rh": 9.9, "O": 13.3}}, "ground_state": {"method": "r²SCAN", "program": "our DFT code", "energy_above_hull_meV_per_atom": 0, "magnetic_order": "ferromagnetic", "kind_of_order_is_decided_in_this_method": false}, "notes_on_the_results": {"notes": ["The remaining notes are on the crystal's structure and ground state.", "Learned potentials relaxed some other structures of this formula and put them higher, and DFT didn't calculate them, so one may still be lower.", "The magnetic order is undecided, since the lowest states are too close to rank with confidence.", "The ground state leaves out spin–orbit coupling, which is strong on Rh, and can change or remove the moments, and with them the order and any gap."]}, "run_times": {"this_property": ["Our DFT code, r²SCAN single point with Bader charges (30 atoms, 240 k-points, spin-polarised): 2.9 min on 16 vCPUs (AMD EPYC)."]}}